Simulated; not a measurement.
{"formula": "NiIrSn2", "space_group": "Pmma", "property": "Bader charges", "method": {"name": "r²SCAN, with Bader's analysis of the density", "program": "our DFT code", "known_error": "In our tests on over 100 crystals, our DFT code's and VASP's mean charges of an element differed by 0.01 e in the median, and by about 0.3 e at most, in perchlorates, where our DFT code's match a calculation with all the electrons."}, "notes": ["Sites are numbered by element in the order of the structure's list, and are given only where an element's atoms differ by 0.05 e or more.", "A Bader charge is not an oxidation state: in a salt it's usually smaller, and in an alloy it also counts how the atoms share the space.", "Our own script averages the atoms' charges, and gives any maximum of the density on a bond between two like atoms of a non-metal or metalloid to those atoms.", "Electrons between the atoms, as in an electride, count as an atom's unless the density has a maximum there.", "The values leave out spin–orbit coupling."], "caution": "The crystal's structure or ground state is in some doubt; see the notes after the results.", "structure": {"cell": {"a": 5.462, "b": 3.942, "c": 6.836}, "sites": [["Ni", "2a", 0, 0, 0], ["Ir", "2d", 0, 0.5, 0.5], ["Sn", "2e", 0.25, 0, 0.3226], ["Sn", "2f", 0.25, 0.5, 0.8414]], "relaxed_in": "r²SCAN", "starting_structure": "a guess, made by putting other elements into a known structure and scaling its cell"}, "values": {"mean_charges_e": {"Ni": -0.38, "Ir": -0.92, "Sn": 0.65}, "charges_of_unlike_sites_e": {"Sn1": 0.75, "Sn2": 0.56}, "mean_basin_volumes_Å3": {"Ni": 14.7, "Ir": 21.2, "Sn": 18.9}}, "ground_state": {"method": "r²SCAN", "program": "our DFT code", "energy_above_hull_meV_per_atom": 64, "magnetic_order": "none"}, "notes_on_the_results": {"notes": ["The remaining notes are on the crystal's structure and ground state.", "The crystal's relaxation began in space group Pmc2_1 with 8 atoms in the primitive cell, and ended within 0.03 Å of the higher symmetry of space group Pmma.", "The crystal lies 64 meV per atom above another structure of this formula, one built by analogy with a form of NiIrGe₂, in space group Pnnm."]}, "run_times": {"this_property": ["Our DFT code, r²SCAN single point with Bader charges (8 atoms, 600 k-points): 88 s on 4 vCPUs (Intel Xeon)."]}}